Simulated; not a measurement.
{"formula": "Ra4SbBr4", "space_group": "C2/m", "property": "plasma frequency and Fermi velocity", "method": {"name": "r²SCAN+rVV10", "program": "The DFT code and BoltzTraP2 26.3.1", "known_error": "In our tests on 28 metals, its plasma frequencies missed the measured ones by 13% in the median and were mostly too high, most of all in the magnets Fe and FeSn, at 1.7 and 2.6 times the measured."}, "notes": ["BoltzTraP2 interpolated the bands from 396 irreducible k-points. The sums over the Fermi surface are at 300 K, without spin–orbit coupling. The plasma frequency is Drude's, unscreened. All electrons are taken to have one mean free path λ, which isn't calculated. Correlations that make electrons heavier are left out.", "The remaining notes are on the crystal's structure and ground state.", "Nearly all the compounds of Ra from which the hull is built are copies of like elements' compounds, so a missing competing phase is likelier than usual."], "values": {"plasma_frequency_eV": 1.71, "rms_fermi_velocity_1e5_m_per_s": 3.5, "resistivity_times_mean_free_path_1e-16_ohm_m2": 62.5, "lowest_plasma_frequency_eV": 1.0, "highest_plasma_frequency_eV": 2.31, "resistivity_times_mean_free_path_along_best_axis_1e-16_ohm_m2": 34.7, "resistivity_times_mean_free_path_along_worst_axis_1e-16_ohm_m2": 186}, "structure": {"cell": {"a": 15.51, "b": 5.037, "c": 12.561, "beta": 122.14}, "sites": [["Ra", "4i", 0.2145, 0, 0.2983], ["Ra", "4i", 0.4001, 0, 0.0939], ["Sb", "2a", 0, 0, 0], ["Br", "4i", 0.1846, 0, 0.7844], ["Br", "4i", 0.3816, 0, 0.6152]], "relaxed_in": "r²SCAN+rVV10", "starting_structure": "a guess, made by putting other elements into another crystal's structure, with its cell estimated from like compounds, by learned potentials and a fit to DFT's volumes"}, "ground_state": {"method": "r²SCAN+rVV10", "program": "dft", "energy_above_hull_meV_per_atom": 100, "magnetic_order": "none"}, "notes_on_the_results": {"notes": ["The plasma frequency is 2.31 eV along b, 1.56 along a and 1.00 normal to the ab plane, with a root mean square of 1.71. On their own k-mesh, these sums have 0.42 states per eV and atom at the Fermi level.", "The resistivity times λ is 34.7 × 10⁻¹⁶ Ω m² along b, 72.1 along a and 186 normal to the ab plane, with a harmonic mean of 62.5."]}, "run_times": {"this_property": ["r²SCAN+rVV10 single point with band energies, 5 runs (9 atoms, 108 k-points): from 15 s (bands at 55 k-points) to 1.9 min (bands at 320 k-points) on 16 vCPUs, summing to 3.8 min.", "BoltzTraP2, band interpolation and Boltzmann transport, 3 runs (9 atoms, 3 bands): from 3 s (55 irreducible k-points) to 3 s (396 irreducible k-points) on 4 vCPUs (AMD EPYC), summing to 9 s.", "Together these used 61 vCPU-minutes."]}}